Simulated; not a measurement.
{"material": "amorphous Ge₁₇S₄₃.₂Se₃₉.₈", "family": "chalcogenide glasses", "design": {"Ge": 17, "As": 0, "Sb": 0, "Si": 0, "Ga": 0, "chalcogens": {"S": 52, "Se": 48}}, "nominal_atomic_percent": {"Ge": 17, "S": 43.16, "Se": 39.84}, "method": "One small cell of this glass, which a learned potential quenched from the melt. r²SCAN-D3 in the DFT code relaxed the atoms without spin, in a cell whose volume the potential had set, and HSE06 was run on the result. A gap lies between a cell's highest filled and lowest empty levels at Γ. The gap without tail states leaves about four orbitals per hundred atoms out of each band. The formation energy is from the elements' crystals, with no correction. The quench is many orders of magnitude faster than any real melt's, and the glass has no hydrogen or pores, so a deposited film may be denser or lighter. This composition may crystallise or unmix when it is really melted. In tests r²SCAN-D3 lowered the potential's resting cells by 20 to 75 meV/atom, so the potential's structures are approximate.", "check_against_measurements": "None of these values has been checked against measurements.", "atoms_in_the_cell": {"Ge": 14, "S": 35, "Se": 32}, "shows_crystalline_order": false, "formation_energy_ev_per_atom": -0.081, "r2scan_gap_ev": 1.734, "r2scan_gap_without_tail_states_ev": 2.023, "hse06_gap_ev": 2.427, "hse06_gap_without_tail_states_ev": 2.718, "relaxation": {"converged": true, "steps": 17, "energy_change_ev": -3.534, "largest_force_left_ev_per_angstrom": 0.048}, "structure_from_the_learned_potential": {"cubic_cell_side_angstrom": 13.573, "positions_angstrom": {"Ge": [[0.886, 13.511, 5.701], [10.123, 10.146, 11.175], [0.705, 4.795, 12.799], [1.113, 6.219, 2.208], [1.006, 7.637, 4.884], [9.106, 8.506, 8.461], [4.016, 12.26, 6.33], [8.691, 3.095, 5.975], [9.409, 5.064, 8.737], [2.001, 6.666, 7.955], [7.745, 7.848, 1.458], [9.826, 2.638, 11.158], [10.368, 9.149, 1.052], [7.01, 5.458, 3.756]], "S": [[13.105, 6.042, 0.647], [3.714, 6.504, 9.391], [1.629, 1.907, 4.928], [8.843, 8.371, 10.682], [4.608, 10.612, 7.747], [7.429, 2.515, 2.238], [9.722, 4.854, 10.943], [8.29, 9.96, 0.933], [3.783, 9.198, 11.782], [10.05, 3.155, 7.766], [0.935, 3.874, 9.611], [9.803, 6.986, 1.309], [7.229, 5.555, 8.386], [8.855, 5.095, 4.974], [6.869, 1.408, 0.618], [13.342, 5.087, 10.759], [6.683, 2.398, 6.743], [12.314, 0.158, 11.412], [2.096, 11.678, 5.361], [10.395, 2.468, 13.31], [1.523, 9.762, 8.922], [2.429, 13.516, 8.861], [5.477, 2.698, 5.112], [7.889, 1.579, 10.677], [1.456, 8.355, 2.809], [3.84, 0.598, 7.527], [0.135, 2.651, 1.887], [6.872, 7.673, 3.506], [11.17, 0.642, 6.066], [9.812, 10.539, 7.838], [7.027, 4.476, 1.723], [5.661, 12.48, 4.823], [6.632, 10.571, 7.335], [2.858, 7.6, 6.121], [0.512, 7.982, 9.014]], "Se": [[11.447, 10.777, 9.28], [4.498, 13.568, 3.289], [11.147, 0.392, 13.28], [11.214, 8.456, 4.515], [1.792, 1.406, 2.782], [12.381, 13.003, 4.664], [8.553, 11.836, 11.819], [7.003, 8.372, 7.359], [12.96, 9.012, 5.963], [2.944, 5.561, 12.783], [4.229, 11.934, 1.609], [4.775, 8.983, 0.173], [11.768, 9.617, 12.794], [3.174, 5.227, 1.541], [4.938, 2.335, 0.006], [6.145, 7.055, 13.49], [4.136, 4.337, 9.343], [11.599, 1.621, 9.936], [11.472, 10.139, 2.903], [0.387, 5.418, 4.339], [0.422, 0.326, 7.997], [6.359, 4.351, 10.036], [8.513, 13.196, 9.893], [9.628, 1.367, 4.629], [0.736, 10.736, 10.778], [10.665, 6.844, 7.812], [5.061, 4.845, 4.977], [0.733, 2.486, 13.357], [2.699, 13.031, 0.205], [0.866, 4.627, 7.511], [4.082, 0.599, 12.265], [1.682, 9.415, 12.473]]}}, "structure_relaxed_by_dft": {"cubic_cell_side_angstrom": 13.573, "positions_angstrom": {"Ge": [[0.887, 0.089, 6.118], [9.632, 10.342, 11.004], [0.824, 4.884, 13.124], [1.494, 6.248, 2.48], [1.242, 7.618, 5.138], [9.186, 8.59, 8.066], [4.2, 12.268, 6.499], [8.954, 3.041, 5.702], [9.378, 5.048, 8.502], [1.829, 7.002, 8.41], [7.771, 7.769, 1.318], [9.729, 2.444, 10.865], [10.311, 9.197, 0.968], [6.848, 5.224, 3.568]], "S": [[13.467, 6.357, 0.938], [3.28, 6.572, 10.033], [1.734, 2.006, 5.303], [8.599, 8.511, 10.212], [4.799, 10.663, 7.976], [6.793, 2.217, 1.866], [9.606, 4.688, 10.693], [8.218, 9.959, 1.218], [4.219, 9.82, 12.244], [10.279, 3.259, 7.48], [0.617, 3.979, 9.942], [9.849, 6.993, 1.145], [7.28, 5.679, 8.138], [8.799, 5.001, 4.664], [6.719, 1.648, 13.511], [13.097, 5.091, 11.308], [7.033, 2.317, 6.616], [12.57, 0.515, 11.364], [2.134, 11.832, 5.772], [10.266, 2.242, 13.036], [1.27, 10.294, 8.979], [2.856, 13.54, 9.003], [5.779, 2.448, 5.008], [7.692, 1.613, 10.31], [2.018, 8.322, 3.168], [4.261, 0.626, 7.673], [0.034, 2.561, 2.353], [6.779, 7.438, 3.311], [10.677, 0.03, 5.783], [10.122, 10.561, 7.576], [6.911, 4.315, 1.529], [5.738, 12.178, 4.833], [6.808, 10.825, 7.576], [2.92, 7.734, 6.611], [0.251, 8.518, 8.965]], "Se": [[11.229, 11.075, 9.408], [4.74, 13.202, 3.186], [11.025, 0.16, 12.863], [11.52, 8.176, 4.089], [1.955, 1.602, 3.173], [12.514, 12.725, 5.03], [7.824, 11.782, 11.651], [7.408, 8.949, 6.505], [12.883, 8.854, 5.827], [3.114, 5.511, 12.986], [3.413, 11.467, 2.155], [4.89, 8.927, 0.515], [11.372, 9.86, 12.564], [3.332, 4.961, 1.697], [4.602, 1.904, 12.775], [6.261, 7.142, 13.21], [4.101, 4.592, 9.276], [11.362, 1.233, 9.618], [11.98, 9.875, 2.461], [0.725, 5.382, 4.532], [0.879, 0.817, 8.408], [6.265, 4.78, 9.944], [7.856, 13.101, 9.687], [10.008, 1.528, 4.23], [1.124, 10.886, 11.145], [10.662, 6.796, 7.584], [5.003, 4.535, 4.884], [0.417, 2.583, 0.222], [2.368, 12.853, 0.64], [0.501, 5.027, 8.019], [3.836, 13.32, 12.417], [2.07, 9.08, 12.185]]}}, "run_times": ["a learned potential's quench at 0.5 K/ps in LAMMPS, 4 melts to a run, 4 runs (399 to 401 atoms): 5,417 to 5,531 s each on 4 vCPUs (AMD EPYC).", "a learned potential's quench of 6 small cells in LAMMPS (81 atoms): 230 s on 4 vCPUs (AMD EPYC).", "r²SCAN-D3 relaxation, 6 runs (79 to 81 atoms): 160 to 643 s each on 16 vCPUs (AMD EPYC, Intel Xeon).", "r²SCAN-D3 single point, 6 runs (79 to 81 atoms): 9 to 18 s each on 16 vCPUs (AMD EPYC, Intel Xeon).", "HSE06 single point, 6 runs (79 to 81 atoms): 24 to 82 s each on 16 vCPUs (AMD EPYC, Intel Xeon)."]}